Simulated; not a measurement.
{"formula": "Gd4Zr3O12", "space_group": "P-1", "property": "refractive index and optical absorption", "method": {"name": "r²SCAN by independent particles, moved to HSE06's gap, without excitons, local fields, phonons or spin–orbit coupling", "program": "dft", "known_error": "We have no test on magnets, and in our tests on 54 other crystals with direct gaps over 1.2 eV, it missed the refractive index measured below the gap by 3% on average."}, "notes": ["In a magnet one shift for all transitions is crude, and those within an ion's own shell, which colour many such crystals, are missing. r²SCAN misplaces the f levels of Gd, so the transitions from or to them are unreliable.", "Coordinates of k are in the reciprocal axes of the conventional cell.", "The remaining notes are on the crystal's structure and ground state.", "The gap in r²SCAN is typically 20 to 30% too narrow, by our tests.", "r²SCAN can choose the wrong magnetic order, or give one to a crystal that really has none."], "caution": "The crystal's structure or ground state is in some doubt; see the notes after the results.", "values": {"refractive_index_at_long_wavelengths": 2.03, "electronic_permittivity": 4.1, "refractive_index_at_589_nm": 2.06, "refractive_index_at_589_nm_by_polarisation": {"at 51° from b": 2.04, "at 40° from a": 2.07, "at 40° from b": 2.08}, "birefringence_at_long_wavelengths": 0.036, "birefringence_at_589_nm": 0.038, "abbe_number": 43, "onset_of_direct_absorption_at_1_per_μm_eV": 5.79, "onset_above_band_gap_eV": 0.15, "onset_of_direct_absorption_at_10_per_μm_eV": 6.22, "direct_absorption_at_589_nm_per_μm": 0, "efficiency_of_an_ideal_solar_cell_0.5_μm_thick_by_direct_absorption_percent": 0.0}, "structure": {"cell": {"a": 6.422, "b": 6.518, "c": 12.87, "alpha": 99.2, "beta": 99.13, "gamma": 99.34}, "sites": [["Gd", "2i", 0.1152, 0.1327, 0.4005], ["Gd", "2i", 0.1917, 0.3887, 0.6819], ["Gd", "2i", 0.206, 0.3897, 0.1811], ["Gd", "2i", 0.3567, 0.6973, 0.9489], ["Zr", "2i", 0.1075, 0.1424, 0.9049], ["Zr", "2i", 0.3524, 0.6711, 0.448], ["Zr", "2i", 0.4901, 0.9928, 0.7464], ["O", "2i", 0.0612, 0.8344, 0.9618], ["O", "2i", 0.0684, 0.4113, 0.8431], ["O", "2i", 0.0926, 0.8176, 0.462], ["O", "2i", 0.0965, 0.4367, 0.3434], ["O", "2i", 0.1804, 0.0554, 0.7185], ["O", "2i", 0.187, 0.0316, 0.2046], ["O", "2i", 0.313, 0.3994, 0.0261], ["O", "2i", 0.3297, 0.4224, 0.5325], ["O", "2i", 0.4194, 0.0733, 0.9043], ["O", "2i", 0.4289, 0.7017, 0.2962], ["O", "2i", 0.4284, 0.685, 0.7788], ["O", "2i", 0.479, 0.1168, 0.41]], "relaxed_in": "r²SCAN", "starting_structure": "a guess, made by putting other elements into another crystal's structure, and relaxing or resizing it with learned potentials"}, "ground_state": {"method": "r²SCAN", "program": "dft", "energy_above_hull_meV_per_atom": 11, "magnetic_order": "antiferromagnetic", "kind_of_order_is_decided_in_this_method": false}, "notes_on_the_results": {"notes": ["Every transition is moved up by 1.26 eV, which makes the least direct gap 5.68 eV, as in HSE06. The band gap in HSE06 is 5.64 eV, and without phonons nothing is absorbed between the two.", "The transition across r²SCAN's least direct gap, at a point near k = (0.29, 0.03, 0.2), is weak: its Kane energy 2|p|²/m is 0.02 eV, as a mean over polarisations. The first transition at that point whose mean Kane energy is 1 eV or more lies 1.27 eV higher.", "Some polarisation reaches 1 per μm at 5.70 eV, and at 5.82 eV all of them do, a spread of 0.12 eV. The first polarisation lies at 29° from a and the last at 42° from a, 71° apart. In between, the strongest absorption falls back to 1.0 per μm, at 5.77 eV.", "Up to 13 eV, the mean ε₂, smoothed by 0.1 eV, has a peak of 5.8 at 10.4 eV.", "The onsets share the error of HSE06's gap. In our tests on crystals other than halides to which it gave 4 to 6 eV, HSE06 missed 14 measured band gaps by 0.4 eV on average, nearly always too narrow, and 28 edges of absorption by as much, either way.", "The remaining notes are on the crystal's structure and ground state.", "The crystal lies 11 meV per atom above another structure of this formula, one built by analogy with a form of Y₄Zr₃O₁₂, in space group P-1 too but with its atoms arranged differently.", "The magnetic order is undecided, since the lowest states are too close to rank with confidence."]}, "run_times": {"this_property": ["HSE06 single point with band energies (38 atoms, 12 k-points, bands at 8 k-points, spin-polarised): 92 s on 32 vCPUs (AMD EPYC).", "r²SCAN single point with independent-particle optics (38 atoms, 100 k-points, 50-point k-mesh for the optics, 417 bands, k·p interpolation between the k-points, spin-polarised): 8.6 min on 16 vCPUs (AMD EPYC).", "r²SCAN single point with independent-particle optics (38 atoms, 100 k-points, 1 k-point for the optics, 191 empty bands, spin-polarised): 9.2 min on 16 vCPUs (AMD EPYC).", "Together these used 5.6 vCPU-hours."]}}